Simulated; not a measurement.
{"series": "Diffusion of Mo along grain boundaries of Cu (fcc)", "what_changes": "the boundary", "about": "These values are gathered from the members' own records, and the series may have further members that aren't given here. A pair of members is compared in the methods that have both. The methods disagree on it if two put it in opposite orders, each by more than any stated margin, and it's otherwise too close to tell if one is within that margin. Signs are counted likewise. A percentage is null where the mean size is within the margin. Agreement between methods doesn't show that they're right.", "quantities": [{"quantity": "activation energy in the easiest direction, in eV", "methods_and_checks": ["r²SCAN forms and saddles in the DFT code, from a learned potential's search, with the other methods as single points on those structures, scaled to their own lattices. They're at 0 K, with one defect in a small periodic cell. Each activation energy counts from the lowest state in its own cell, so a boundary that binds the mover can have a higher one than the crystal and still carry more. H, B, C, N and O were made to travel only as interstitials. This sort missed its lab check, of activation energies in metals. Differences between guests in one metal were off by 0.41 eV, or 148% of their measured size. Differences between metals' self-diffusion were off by 0.50 eV, or 54% of their measured size. Most guests' measurements are of the triple product, which includes segregation, and were compared with the route's top over the guest in the perfect crystal. The median of three of our higher-energy boundaries stood for a polycrystal. Each was taken in its easiest direction, though a real polycrystal needs the harder ones too."], "members": [{"member": "Σ3 (111)[1-10] symmetric tilt boundary", "r²SCAN": 1.95, "PBEsol": 2.13, "RPBE": 1.86}, {"member": "Σ11 (113)[1-10] symmetric tilt boundary", "r²SCAN": 1.45, "PBEsol": 1.64, "RPBE": 1.38}, {"member": "Σ3 (112)[1-10] symmetric tilt boundary", "note": "For Mo in place of Cu, with one Cu vacancy, at the boundary: in this narrow cell it can travel through its periodic image, by a closed row of displaced atoms or by leaving a part of itself behind, which is no lone defect's route. Such forms, and the hops whose proposed paths do so, were set aside. ", "r²SCAN": 1.4, "PBEsol": 1.5, "RPBE": 1.26}, {"member": "Σ5 (310)[001] symmetric tilt boundary", "r²SCAN": 1.64, "PBEsol": 1.63, "RPBE": 1.35}, {"member": "Σ5 (210)[001] symmetric tilt boundary", "note": "For Mo as an interstitial, or on a site beside an interstitial Cu atom, at the boundary: at its highest point in either direction the two sides have sheared by 0.4 Å, which one defect couldn't do to a wide boundary, so that barrier may depend on the cell's width.", "r²SCAN": 1.1, "PBEsol": 1.06, "RPBE": 0.86}], "agreement": {"margin": 0.05, "all methods": {"on_each_member's_sign": {"agree": 5, "disagree": 0}, "on_each_pair's_order": {"agree": 8, "disagree": 0, "too_close_to_tell": 2}}, "PBEsol against r²SCAN": {"on_each_member's_sign": {"agree": 5, "disagree": 0}, "on_each_pair's_order": {"agree": 8, "disagree": 0, "too_close_to_tell": 2}, "mean_difference": 0.084, "mean_absolute_difference_as_percent_of_the_mean_size": 6.9, "mean_absolute_difference_in_changes_between_members_as_percent_of_their_mean_size": 33.5}, "RPBE against r²SCAN": {"on_each_member's_sign": {"agree": 5, "disagree": 0}, "on_each_pair's_order": {"agree": 8, "disagree": 0, "too_close_to_tell": 2}, "mean_difference": -0.166, "mean_absolute_difference_as_percent_of_the_mean_size": 11.0, "mean_absolute_difference_in_changes_between_members_as_percent_of_their_mean_size": 30.4}}}, {"quantity": "segregation energy of the lowest state, in eV (negative where it's bound)", "methods_and_checks": ["r²SCAN forms and saddles in the DFT code, from a learned potential's search, with the other methods as single points on those structures, scaled to their own lattices. They're at 0 K, with one defect in a small periodic cell. Each activation energy counts from the lowest state in its own cell, so a boundary that binds the mover can have a higher one than the crystal and still carry more. H, B, C, N and O were made to travel only as interstitials. This sort missed its lab check, of activation energies in metals. Differences between guests in one metal were off by 0.41 eV, or 148% of their measured size. Differences between metals' self-diffusion were off by 0.50 eV, or 54% of their measured size. Most guests' measurements are of the triple product, which includes segregation, and were compared with the route's top over the guest in the perfect crystal. The median of three of our higher-energy boundaries stood for a polycrystal. Each was taken in its easiest direction, though a real polycrystal needs the harder ones too."], "members": [{"member": "Σ3 (111)[1-10] symmetric tilt boundary", "r²SCAN": -0.04, "PBEsol": -0.04, "RPBE": -0.05}, {"member": "Σ11 (113)[1-10] symmetric tilt boundary", "r²SCAN": -0.19, "PBEsol": -0.19, "RPBE": -0.12}, {"member": "Σ3 (112)[1-10] symmetric tilt boundary", "note": "For Mo in place of Cu, with one Cu vacancy, at the boundary: in this narrow cell it can travel through its periodic image, by a closed row of displaced atoms or by leaving a part of itself behind, which is no lone defect's route. Such forms, and the hops whose proposed paths do so, were set aside. ", "r²SCAN": -0.22, "PBEsol": -0.22, "RPBE": -0.15}, {"member": "Σ5 (310)[001] symmetric tilt boundary", "r²SCAN": -0.82, "PBEsol": -0.78, "RPBE": -0.54}, {"member": "Σ5 (210)[001] symmetric tilt boundary", "note": "For Mo as an interstitial, or on a site beside an interstitial Cu atom, at the boundary: at its highest point in either direction the two sides have sheared by 0.4 Å, which one defect couldn't do to a wide boundary, so that barrier may depend on the cell's width.", "r²SCAN": -0.39, "PBEsol": -0.35, "RPBE": -0.2}], "agreement": {"margin": 0.05, "all methods": {"on_each_member's_sign": {"agree": 4, "disagree": 0, "too_close_to_tell": 1}, "on_each_pair's_order": {"agree": 8, "disagree": 0, "too_close_to_tell": 2}}, "PBEsol against r²SCAN": {"on_each_member's_sign": {"agree": 4, "disagree": 0, "too_close_to_tell": 1}, "on_each_pair's_order": {"agree": 9, "disagree": 0, "too_close_to_tell": 1}, "mean_difference": 0.016, "mean_absolute_difference_as_percent_of_the_mean_size": 4.8, "mean_absolute_difference_in_changes_between_members_as_percent_of_their_mean_size": 6.8}, "RPBE against r²SCAN": {"on_each_member's_sign": {"agree": 4, "disagree": 0, "too_close_to_tell": 1}, "on_each_pair's_order": {"agree": 8, "disagree": 0, "too_close_to_tell": 2}, "mean_difference": 0.12, "mean_absolute_difference_as_percent_of_the_mean_size": 37.3, "mean_absolute_difference_in_changes_between_members_as_percent_of_their_mean_size": 39.8}}}, {"quantity": "activation energy in the easiest direction less the perfect crystal's, in eV", "methods_and_checks": ["r²SCAN forms and saddles in the DFT code, from a learned potential's search, with the other methods as single points on those structures, scaled to their own lattices. They're at 0 K, with one defect in a small periodic cell. Each activation energy counts from the lowest state in its own cell, so a boundary that binds the mover can have a higher one than the crystal and still carry more. H, B, C, N and O were made to travel only as interstitials. This sort missed its lab check, of activation energies in metals. Differences between guests in one metal were off by 0.41 eV, or 148% of their measured size. Differences between metals' self-diffusion were off by 0.50 eV, or 54% of their measured size. Most guests' measurements are of the triple product, which includes segregation, and were compared with the route's top over the guest in the perfect crystal. The median of three of our higher-energy boundaries stood for a polycrystal. Each was taken in its easiest direction, though a real polycrystal needs the harder ones too."], "members": [{"member": "Σ3 (111)[1-10] symmetric tilt boundary", "r²SCAN": -0.02, "PBEsol": -0.05, "RPBE": -0.01}, {"member": "Σ11 (113)[1-10] symmetric tilt boundary", "r²SCAN": -0.52, "PBEsol": -0.53, "RPBE": -0.5}, {"member": "Σ3 (112)[1-10] symmetric tilt boundary", "note": "For Mo in place of Cu, with one Cu vacancy, at the boundary: in this narrow cell it can travel through its periodic image, by a closed row of displaced atoms or by leaving a part of itself behind, which is no lone defect's route. Such forms, and the hops whose proposed paths do so, were set aside. ", "r²SCAN": -0.57, "PBEsol": -0.67, "RPBE": -0.62}, {"member": "Σ5 (310)[001] symmetric tilt boundary", "r²SCAN": -0.33, "PBEsol": -0.55, "RPBE": -0.52}, {"member": "Σ5 (210)[001] symmetric tilt boundary", "note": "For Mo as an interstitial, or on a site beside an interstitial Cu atom, at the boundary: at its highest point in either direction the two sides have sheared by 0.4 Å, which one defect couldn't do to a wide boundary, so that barrier may depend on the cell's width.", "r²SCAN": -0.88, "PBEsol": -1.12, "RPBE": -1.01}], "agreement": {"margin": 0.05, "all methods": {"on_each_member's_sign": {"agree": 4, "disagree": 0, "too_close_to_tell": 1}, "on_each_pair's_order": {"agree": 8, "disagree": 0, "too_close_to_tell": 2}}, "PBEsol against r²SCAN": {"on_each_member's_sign": {"agree": 4, "disagree": 0, "too_close_to_tell": 1}, "on_each_pair's_order": {"agree": 8, "disagree": 0, "too_close_to_tell": 2}, "mean_difference": -0.12, "mean_absolute_difference_as_percent_of_the_mean_size": 25.9, "mean_absolute_difference_in_changes_between_members_as_percent_of_their_mean_size": 33.2}, "RPBE against r²SCAN": {"on_each_member's_sign": {"agree": 4, "disagree": 0, "too_close_to_tell": 1}, "on_each_pair's_order": {"agree": 8, "disagree": 0, "too_close_to_tell": 2}, "mean_difference": -0.068, "mean_absolute_difference_as_percent_of_the_mean_size": 17.2, "mean_absolute_difference_in_changes_between_members_as_percent_of_their_mean_size": 28.6}}}, {"quantity": "activation energy of that mover's dilute flux in the easiest direction less the perfect crystal's, in eV (with the segregation energy counted)", "methods_and_checks": ["r²SCAN forms and saddles in the DFT code, from a learned potential's search, with the other methods as single points on those structures, scaled to their own lattices. They're at 0 K, with one defect in a small periodic cell. Each activation energy counts from the lowest state in its own cell, so a boundary that binds the mover can have a higher one than the crystal and still carry more. H, B, C, N and O were made to travel only as interstitials. This sort missed its lab check, of activation energies in metals. Differences between guests in one metal were off by 0.41 eV, or 148% of their measured size. Differences between metals' self-diffusion were off by 0.50 eV, or 54% of their measured size. Most guests' measurements are of the triple product, which includes segregation, and were compared with the route's top over the guest in the perfect crystal. The median of three of our higher-energy boundaries stood for a polycrystal. Each was taken in its easiest direction, though a real polycrystal needs the harder ones too."], "members": [{"member": "Σ3 (111)[1-10] symmetric tilt boundary", "r²SCAN": -0.06, "PBEsol": -0.09, "RPBE": -0.06}, {"member": "Σ11 (113)[1-10] symmetric tilt boundary", "r²SCAN": -0.72, "PBEsol": -0.73, "RPBE": -0.61}, {"member": "Σ3 (112)[1-10] symmetric tilt boundary", "note": "For Mo in place of Cu, with one Cu vacancy, at the boundary: in this narrow cell it can travel through its periodic image, by a closed row of displaced atoms or by leaving a part of itself behind, which is no lone defect's route. Such forms, and the hops whose proposed paths do so, were set aside. ", "r²SCAN": -0.79, "PBEsol": -0.89, "RPBE": -0.77}, {"member": "Σ5 (310)[001] symmetric tilt boundary", "r²SCAN": -1.15, "PBEsol": -1.33, "RPBE": -1.06}, {"member": "Σ5 (210)[001] symmetric tilt boundary", "note": "For Mo as an interstitial, or on a site beside an interstitial Cu atom, at the boundary: at its highest point in either direction the two sides have sheared by 0.4 Å, which one defect couldn't do to a wide boundary, so that barrier may depend on the cell's width.", "r²SCAN": -1.27, "PBEsol": -1.47, "RPBE": -1.22}], "agreement": {"margin": 0.05, "all methods": {"on_each_member's_sign": {"agree": 5, "disagree": 0}, "on_each_pair's_order": {"agree": 10, "disagree": 0}}, "PBEsol against r²SCAN": {"on_each_member's_sign": {"agree": 5, "disagree": 0}, "on_each_pair's_order": {"agree": 10, "disagree": 0}, "mean_difference": -0.104, "mean_absolute_difference_as_percent_of_the_mean_size": 13.0, "mean_absolute_difference_in_changes_between_members_as_percent_of_their_mean_size": 18.6}, "RPBE against r²SCAN": {"on_each_member's_sign": {"agree": 5, "disagree": 0}, "on_each_pair's_order": {"agree": 10, "disagree": 0}, "mean_difference": 0.054, "mean_absolute_difference_as_percent_of_the_mean_size": 6.8, "mean_absolute_difference_in_changes_between_members_as_percent_of_their_mean_size": 10.2}}}]}